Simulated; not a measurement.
{"formula": "Ba2Cu2CrF12", "space_group": "P-1", "property": "magnetic ground state among collinear orders", "method": {"name": "r²SCAN", "program": "dft", "known_error": "On oxides and halides that come out as metals without a U in our tests, it told rightly whether a magnet has a net moment or is an antiferromagnet in 25 of 44, and gave moments to 32 of 38 that have no magnetic order. Its competing phases and elements may have used any of our builds. Put on one zero, their energies agreed within 0.13 meV per atom in nine of ten, but about one magnetic run in fifty ended in another state."}, "notes": ["The moments are spins alone, and a site's is that within a sphere whose radius is about 0.4 of its atom's shortest bond.", "A label such as F2 counts that element's sites, in the structure's order.", "The polarisation is averaged over about 0.1 eV, and is negative since it favours the spin of the negative moments.", "Without a U, r²SCAN can turn an insulating oxide or halide with moments into a metal.", "r²SCAN can give a metal moments that are too large, or that the real one lacks, and can choose the wrong order."], "caution": "Some of these results are doubtful; see the notes after them.", "structure": {"cell": {"a": 5.255, "b": 6.916, "c": 7.333, "alpha": 64.81, "beta": 70.33, "gamma": 73.22}, "sites": [["Ba", "2i", 0.2088, 0.2945, 0.2718], ["Cu", "2i", 0.4492, 0.7218, 0.3306], ["Cr", "1a", 0, 0, 0], ["F", "2i", 0.0377, 0.7227, 0.0053], ["F", "2i", 0.0975, 0.8915, 0.2571], ["F", "2i", 0.245, 0.4625, 0.5477], ["F", "2i", 0.3292, 0.847, 0.5332], ["F", "2i", 0.3665, 0.0105, 0.8561], ["F", "2i", 0.4672, 0.407, 0.8629]], "relaxed_in": "r²SCAN", "starting_structure": "a guess, made by putting other elements into another crystal's structure, and relaxing or resizing it with learned potentials"}, "values": {"magnetic_order": "ferrimagnetic", "kind_of_order_is_decided_in_this_method": false, "net_moment_μB_per_formula_unit": 0.0, "site_moments_μB": {"Cu": 0.93, "Cr": -2.1, "F2": 0.04, "F3": 0.1, "F4": 0.09, "F5": 0.03, "F6": 0.08}, "spin_polarisation_at_fermi_level_percent": -100, "whole_band_gap_of_the_insulating_spin_eV": 4.47, "list_of_orders": [{"order": "spins opposed in none of the Cu–Cu pairs at 3.06 Å, all of the Cr–Cu pairs at 3.54 Å and none at 5.55 Å", "energy_meV_per_magnetic_atom": -62}, {"order": "the ground state's order (spins opposed in none of the Cu–Cu pairs at 3.06 Å, all of the Cr–Cu pairs at 3.54 Å and all at 5.55 Å)", "energy_meV_per_magnetic_atom": -62}, {"order": "spins opposed in none of the Cu–Cu pairs at 3.06 Å, half of the Cr–Cu pairs at 3.54 Å and all at 5.55 Å", "energy_meV_per_magnetic_atom": -47}, {"order": "spins opposed in all of the Cu–Cu pairs at 3.06 Å, all of the Cr–Cu pairs at 3.54 Å and none at 5.55 Å", "energy_meV_per_magnetic_atom": -45}, {"order": "parallel spins", "energy_meV_per_magnetic_atom": 0}]}, "ground_state": {"method": "r²SCAN", "program": "dft", "energy_above_hull_meV_per_atom": 0}, "notes_on_the_results": {"notes": ["Another order lies about as low in the rougher runs, and the net moment is small, so the kind of order isn't decided.", "By their coarse meshes of k-points, the list's energies can be several meV off.", "In r²SCAN+U the crystal comes out antiferromagnetic instead.", "Spins are parallel out to 3.05 Å, and opposed in all of the Cr–Cu pairs at 3.53 Å and in none of the Cu–Cu pairs at 4.71 Å.", "This is the lowest state found from 18 collinear starts. The list's distances and energies, per Cu or Cr atom, are from rougher runs with fewer k-points, on the structure relaxed from parallel spins. With the two compared states relaxed and with the full k-points, this state lies 65 meV per Cu or Cr atom below parallel spins. The order that is lowest in the list has no final run to set against this one, so the pattern of the opposed spins is in doubt. The list leaves out further states, from −46 up.", "The ground state's Fermi level lies about 0.2 eV below a gap of about 0.8 eV, with 1 hole between them for every 17 atoms. It is a half-metal, with its gap in the spin of the positive moments."]}}